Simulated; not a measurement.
{"material": "Fm-3m NiSi₂(110) on P2/c InNbO₄(110)", "family": "metals on semiconductors and insulators", "design": {"substrate": "InNbO4", "film": "NiSi2", "fit": 1}, "method": "One abrupt interface between two stoichiometric slabs in vacuum, at 0 K, with the film strained to the substrate. Indices are on the axes of each space group's standard setting. Each crystal was relaxed beforehand in r²SCAN+rVV10 in VASP. The learned potential PET-MAD ranked its faces and endings, and with D3 chose the arrangement, and but for magnetic metals and some other magnets set the film's thinning and inner displacements and each slab's far face, which DFT holds as they are. r²SCAN+rVV10 in our DFT code (PAW, 480 eV, dipole correction) relaxed up to 6 Å on each side of the interface, and the same atoms of each slab alone, for up to three pairs of endings. The values are those of the pair with the highest work of separation less the cost of its two cuts, which is the potential's less what the bare slabs gain in DFT. Band edges are those of the unstrained bulk crystals in HSE06, plus any spin–orbit shift from r²SCAN in VASP, lined up by the atoms' potentials in each slab's middle, and followed to the interface along any field there.", "check_against_measurements": {"summary": "The barriers were compared with published measurements on 249 pairs, whatever face was measured and with a pair's two barriers related by its measured gap, and were 0.45 eV off for electrons and 0.53 for holes (root mean square), with the largest misses on wide gaps. Their differences between two substrates under one metal beat predicting none, though for electrons only narrowly without the gaps of over 5 eV, but those between two metals on one substrate didn't: they were 0.44 eV off against 0.38, though 70% of those measured at 0.2 eV or more had the right sign. The works were compared with those of 62 pairs, mostly from liquid drops on ceramics or glass and then raised by 28% (the median by which the solid metals' calculated surface energies exceed their liquids' measured surface tensions), and were 0.76 J/m² too high on average, most of all on nitrides, SiC and diamond, and their differences were worse than predicting none (1.04 against 0.54 J/m²). The dipole is unchecked. Where two metals' barriers were calculated to differ by 0.65 eV or more, the measured difference was typically a third of that, so a ranking of metals is the calculation's, and may not hold in real contacts. The 25 electron barriers that were calculated at 0.6 eV or less, with 1.5 eV or more for holes, were 0.5 eV too low on average. About a fifth of the library was added after this comparison: most of its magnets, ordered alloys and semimetals, every crystal of over 24 atoms, and those with Pr, Nd or a noble gas. Eleven electron barriers with those metals, seven of them Cr's, were then 0.77 eV off, or 0.43 without Cr on BN, which was 2.2 eV too low. Three more were stopped unfinished.", "properties": {"electron barrier": {"bar": "missed, with an error in a change of substrate of 0.63 eV, against a bar of 0.40 and 1.31 for predicting no change", "least_change_taken_as_resolved": "0.65 eV"}, "hole barrier": {"bar": "missed, with an error in a change of substrate of 0.80 eV, against a bar of 0.40 and 1.71 for predicting no change", "least_change_taken_as_resolved": "0.8 eV"}}, "failed": {"a barrier's change between two metals on one substrate": "an error of 0.44 eV, against a bar of 0.40 and 0.38 for predicting no change", "work of separation": "an error in a change of 1.04 J/m², against a bar of 0.45 and 0.54 for predicting no change"}}, "known_limit": "Against measurements of liquid metals on crystals with a gap, this method's works of separation did worse than predicting no change. They are those of ideal, clean faces, and can be many times the measured ones, above all on diamond, SiC and nitrides.", "warnings": ["Nothing tests how far the two crystals would react in time, or whether this interface could be grown. Other faces, endings or oxygen contents can give very different values."], "substrate": {"formula": "InNbO4", "space_group": "P2/c", "lattice_lengths_A": [4.849, 5.783, 5.146], "face": "(110)", "cells_in_the_ending": 1, "outer_planes_before_relaxing": "InNbO₂, O₂ at 0.8 Å, O₂ at 2.0 Å, InNbO₂ at 2.7 Å", "on_the_relaxed_bare_face": "each element's outermost atom lies at a depth of 0.0 Å for O, 0.6 Å for In and 0.7 Å for Nb", "hse06_gap_eV": 4.87, "r2scan_rvv10_gap_without_spin_orbit_coupling_eV": 3.82, "spin_orbit_coupling_included": true, "bare_ionisation_energy_eV": 8.06, "bare_electron_affinity_eV": 3.2}, "film": {"formula": "NiSi2", "space_group": "Fm-3m", "lattice_lengths_A": [5.375, 5.375, 5.375], "face": "(110)", "cells_in_the_ending": 1, "outer_planes_before_relaxing": "NiSi₂, NiSi₂ at 1.9 Å", "on_the_relaxed_bare_face": "each element's outermost atom lies at a depth of 0.0 Å for Si and 0.1 Å for Ni", "note": "The lattice lengths are the unstrained crystal's, and the bare levels the strained film's.", "bare_work_function_eV": 4.61}, "fit": "2 cells of NiSi₂(110) on 1 of InNbO₄(110), with [001] along [001], in 38.8 Å² and 102 atoms; the film is strained by −0.6% and −4.3% in the plane and +2.5% along its normal", "values": {"electron_barrier_eV": 1.52, "hole_barrier_eV": 3.35, "work_of_separation_J_per_m2": 1.42, "shortest_distance_across_A": 1.71, "interface_dipole_eV": -0.11}, "standard_errors": {}, "definitions": {"electron_barrier_eV": "The substrate's conduction edge less the Fermi level.", "hole_barrier_eV": "The Fermi level less the substrate's valence edge.", "work_of_separation_J_per_m2": "The energy to part the interface into two relaxed slabs, with the film still strained.", "shortest_distance_across_A": "The shortest distance between an atom of the substrate and one of the film.", "interface_dipole_eV": "How far joining raises the film's levels against the substrate's, from where a common vacuum level puts them."}, "search": ["the learned potential PET-MAD, with D3's dispersion, relaxed 32 placings, and has a work of separation of 1.44 J/m² for this one", "InNbO₄ ends, before relaxing and in one cell of its face, in InNbO₂, O₂ at 0.8 Å, O₂ at 2.0 Å, InNbO₂ at 2.7 Å", "NiSi₂ ends, before relaxing and in one cell of its face, in NiSi₂, NiSi₂ at 1.9 Å"], "other_endings": [], "bonding": "shortest distance across 1.71 Å (Si–O, the film's atom first); contacts within 1.17 times their covalent radii and 0.7 Å of both atoms' shortest: Si–O 5.1 per nm² at 1.71–1.72 Å, Ni–In 2.6 per nm² at 2.51 Å, Ni–Nb 2.6 per nm² at 2.77 Å", "structure": {"cell_A": [[5.146, 0.0, 0.0], [-0.087, 7.547, 0.0], [0.0, 0.0, 46.08]], "symbols": "O O Nb In O O O O In Nb O O O O Nb In O O O O In Nb O O O O Nb In O O O O In Nb O O O O Nb In O O O O In Nb O O O O Nb In O O O O In Nb O O Ni Si Si Ni Si Si Ni Si Si Ni Si Si Ni Si Si Ni Si Si Ni Si Si Ni Si Si Ni Si Si Ni Si Si Ni Si Si Ni Si Si Ni Si Si Ni Si Si", "substrate_atoms": 60, "positions_from_the_learned_potential_A": [[1.76, 4.56, 7.06], [1.28, 1.05, 7.0], [1.27, 2.82, 7.71], [1.54, 6.58, 7.63], [4.7, 3.19, 8.11], [3.4, 7.21, 8.25], [2.15, 2.55, 9.34], [0.53, 6.24, 9.43], [3.98, 3.42, 10.05], [4.0, 7.19, 9.98], [4.82, 1.37, 10.23], [3.05, 5.29, 10.26], [2.44, 0.0, 11.05], [0.63, 3.93, 11.11], [1.42, 5.63, 11.32], [1.43, 1.82, 11.34], [4.95, 6.62, 11.84], [3.19, 2.85, 12.01], [2.17, 5.52, 13.05], [0.46, 1.75, 13.2], [3.95, 6.56, 13.7], [3.99, 2.77, 13.71], [4.75, 4.48, 13.92], [3.04, 0.85, 13.95], [2.37, 3.1, 14.8], [0.57, 7.02, 14.83], [1.42, 1.18, 15.04], [1.37, 4.94, 15.05], [4.94, 2.2, 15.56], [3.15, 5.98, 15.71], [2.17, 1.09, 16.76], [0.38, 4.87, 16.91], [3.95, 2.12, 17.42], [3.9, 5.88, 17.43], [4.75, 0.05, 17.64], [2.95, 3.97, 17.67], [2.28, 6.21, 18.52], [0.57, 2.59, 18.55], [1.33, 4.3, 18.76], [1.37, 0.51, 18.77], [4.86, 5.31, 19.27], [3.15, 1.55, 19.42], [2.11, 4.22, 20.48], [0.37, 0.44, 20.64], [3.88, 5.25, 21.12], [3.9, 1.42, 21.13], [4.63, 3.15, 21.37], [2.86, 7.07, 21.38], [2.28, 1.77, 22.23], [0.46, 5.66, 22.3], [1.26, 7.39, 22.53], [1.3, 3.6, 22.4], [4.85, 0.85, 23.03], [3.0, 4.68, 23.2], [2.06, 7.31, 24.15], [0.28, 3.43, 24.26], [3.87, 0.7, 24.85], [3.99, 4.35, 24.74], [4.8, 6.12, 25.1], [2.81, 2.73, 25.11], [3.87, 0.72, 38.97], [0.06, 2.61, 39.07], [2.49, 2.6, 39.08], [1.28, 2.6, 36.98], [2.59, 0.72, 37.14], [0.0, 0.7, 37.14], [3.87, 0.71, 35.15], [-0.01, 2.61, 35.14], [2.56, 2.59, 35.14], [1.28, 2.59, 33.23], [2.6, 0.72, 33.23], [-0.0, 0.7, 33.23], [3.87, 0.71, 31.31], [-0.02, 2.6, 31.31], [2.56, 2.58, 31.29], [1.24, 2.59, 29.51], [2.61, 0.74, 29.24], [-0.0, 0.68, 29.26], [3.89, 0.7, 27.36], [0.16, 2.62, 27.42], [2.57, 2.64, 26.79], [3.83, 4.5, 38.97], [0.02, 6.39, 39.07], [2.44, 6.37, 39.08], [1.23, 6.37, 36.98], [2.55, 4.5, 37.14], [-0.04, 4.48, 37.14], [3.83, 4.48, 35.15], [-0.05, 6.38, 35.14], [2.52, 6.36, 35.14], [1.24, 6.37, 33.23], [2.56, 4.49, 33.23], [-0.04, 4.47, 33.23], [3.83, 4.48, 31.33], [-0.05, 6.38, 31.29], [2.54, 6.36, 31.31], [1.28, 6.38, 29.5], [2.55, 4.48, 29.32], [-0.04, 4.5, 29.31], [3.82, 4.47, 27.47], [5.06, 6.31, 26.78], [2.34, 6.34, 27.41]], "relaxed_positions_A": [[1.76, 4.56, 7.06], [1.28, 1.05, 7.0], [1.27, 2.82, 7.71], [1.54, 6.58, 7.63], [4.7, 3.19, 8.11], [3.4, 7.21, 8.25], [2.15, 2.55, 9.34], [0.53, 6.24, 9.43], [3.98, 3.42, 10.05], [4.0, 7.19, 9.98], [4.82, 1.37, 10.23], [3.05, 5.29, 10.26], [2.44, 0.0, 11.05], [0.63, 3.93, 11.11], [1.42, 5.63, 11.32], [1.43, 1.82, 11.34], [4.95, 6.62, 11.84], [3.19, 2.85, 12.01], [2.17, 5.52, 13.05], [0.46, 1.75, 13.2], [3.95, 6.56, 13.7], [3.99, 2.77, 13.71], [4.75, 4.48, 13.92], [3.04, 0.85, 13.95], [2.37, 3.1, 14.8], [0.57, 7.02, 14.83], [1.42, 1.18, 15.04], [1.37, 4.94, 15.05], [4.94, 2.2, 15.56], [3.15, 5.98, 15.71], [2.17, 1.09, 16.76], [0.38, 4.87, 16.91], [3.95, 2.12, 17.42], [3.9, 5.88, 17.43], [4.75, 0.05, 17.64], [2.95, 3.97, 17.67], [2.28, 6.21, 18.52], [0.57, 2.59, 18.55], [1.33, 4.3, 18.76], [1.37, 0.51, 18.77], [4.86, 5.31, 19.27], [3.15, 1.55, 19.42], [2.1, 4.21, 20.47], [0.37, 0.43, 20.63], [3.87, 5.24, 21.13], [3.91, 1.41, 21.14], [4.64, 3.15, 21.36], [2.86, 7.07, 21.37], [2.29, 1.77, 22.23], [0.46, 5.67, 22.31], [1.27, 7.39, 22.53], [1.3, 3.6, 22.42], [4.86, 0.84, 23.03], [3.0, 4.69, 23.16], [2.08, 7.33, 24.15], [0.28, 3.43, 24.27], [3.89, 0.74, 24.88], [3.99, 4.38, 24.71], [4.79, 6.12, 25.16], [2.83, 2.79, 25.14], [3.87, 0.73, 39.02], [0.06, 2.62, 39.13], [2.48, 2.61, 39.14], [1.28, 2.61, 37.04], [2.59, 0.73, 37.19], [0.0, 0.71, 37.19], [3.87, 0.72, 35.2], [-0.01, 2.61, 35.2], [2.56, 2.6, 35.2], [1.28, 2.6, 33.28], [2.6, 0.72, 33.28], [-0.0, 0.71, 33.28], [3.87, 0.72, 31.34], [-0.01, 2.61, 31.34], [2.56, 2.59, 31.32], [1.24, 2.6, 29.52], [2.6, 0.74, 29.25], [0.0, 0.69, 29.27], [3.89, 0.72, 27.39], [0.17, 2.63, 27.43], [2.56, 2.65, 26.83], [3.82, 4.5, 39.02], [0.02, 6.4, 39.13], [2.44, 6.38, 39.14], [1.23, 6.38, 37.04], [2.55, 4.5, 37.19], [-0.04, 4.49, 37.19], [3.83, 4.49, 35.2], [-0.05, 6.39, 35.2], [2.52, 6.37, 35.2], [1.24, 6.38, 33.28], [2.56, 4.5, 33.28], [-0.05, 4.48, 33.28], [3.83, 4.49, 31.38], [-0.04, 6.39, 31.31], [2.52, 6.37, 31.34], [1.28, 6.38, 29.52], [2.56, 4.48, 29.33], [-0.05, 4.5, 29.32], [3.82, 4.48, 27.48], [5.07, 6.33, 26.84], [2.34, 6.35, 27.42]], "largest_force_eV_per_A": 0.049}, "run_times": ["structure search with the learned potential PET-MAD and D3 (102 atoms): 311 s on 16 vCPUs (AMD EPYC).", "r²SCAN+rVV10 potentials and edges of a bulk crystal in our DFT code (12 atoms): 7 s on 16 vCPUs (AMD EPYC).", "HSE06 band edges of a bulk crystal in our DFT code (12 atoms): 10 s on 16 vCPUs (AMD EPYC).", "r²SCAN+rVV10 relaxation of a slab in our DFT code, 3 runs (42 to 102 atoms): 31 to 244 s each on 16 vCPUs (AMD EPYC).", "r²SCAN+rVV10 single point of a slab in our DFT code, 3 runs (42 to 102 atoms): 31 to 144 s each on 16 vCPUs (AMD EPYC, Intel Xeon)."]}